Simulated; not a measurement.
{"property": "nucleation of a metal on a surface: a small cluster, flat against heaped", "metal": "Pt", "atoms": 3, "substrate": "bare cubic TaN(100), distorted", "series": ["Pt clusters on bare cubic TaN(100), distorted, by the number of atoms", "Clusters of 3 atoms on bare cubic TaN(100), distorted, by the metal", "Clusters of 3 Pt atoms, by the substrate"], "slab": "The slab was cut from the bulk crystal, with 3 atomic layers. The lowest is held at the bulk's places. Its cell has 96 atoms. Real cubic TaN has vacancies. This perfect, thin slab distorts, which in r²SCAN+rVV10 lifts one top N in four and lowers the energy by about 0.17 eV for each top Ta. That pattern is this cell's, not a measured one, and another functional or an adsorbate can change it. ", "method": "Plane-wave PAW DFT, with a dipole correction, a 3×3 k-mesh and 0.15 eV of Gaussian smearing, from which the energies are extrapolated to none. PBEsol (cutoff 510 eV) chose the structures. r²SCAN+rVV10 (570 eV) and RPBE (510 eV) relaxed those again wherever they give a value, with no wider search. All are on r²SCAN+rVV10's lattice. In the DFT code each final energy had a search for lower electronic states with collinear spins, which doesn't try every magnetic order. There is no spin–orbit, zero-point or thermal term, and no vibrations were calculated. The free atom is in each method's lowest state, which needn't be the real atom's.", "search": "The learned potentials PET-MAD-S v1.6.0 and PET-OMat-S v1.0.0 (with D3) and a third one relaxed 390 random, grown and altered starts, and any that split or came within 4.3 Å of its periodic image was dropped. PBEsol at 450 eV on a 2×2 k-mesh shifted off Γ began to relax 20 of their low structures, and went on with 8, of which 2 had the full settings. A potential also chose some of the relaxations' steps, but every structure here ends on DFT's own forces (at most 0.06 eV/Å, or 0.08 in the other relaxed methods). In r²SCAN+rVV10 the lone adatom is a lower one, at another site or spin than the one that is printed, from a separate search for its diffusion in the same cell. The clusters had no such search, so that is left out of the agreement on the binding's sign.", "definitions": "A cluster is heaped if an atom sits on top of others, or stands over 1.2 Å above one and clearly further from the slab, so an upright one counts. Any other is called flat, and can be tilted, puckered or even three-dimensional. Either may be a saddle. One under which a bond of the slab has parted counts apart, as reacted. Reactions, alloying and defects weren't searched for. But for their difference, the energies are of the lower of flat and heaped, and a positive binding is a gain.", "known_errors": "This method missed our own marks against measurements. In r²SCAN+rVV10, dimers' binding on metals had a median error of 47% (0.09 eV; always guessing the measured median gives 34%), too strong in 6 of 14, with the right sign in 10 of 11 changes over 0.1 eV. Lone atoms' binding, nearly all on metals, had a median error of 26% (0.53 eV; always guessing the measured median gives 15%), too strong in 21 of 26, with the right sign in 48 of 62 changes over 0.1 eV. Whether the flat cluster of six is the lower gave the observed wetting in 50 of 59 pairs, and wrongly said 'wets' in 9 and 'does not wet' in 0, while guessing that metals alone are wetted gets 50. No nitride, silica or passivated face was among these. A search of twice the effort from another seed, on 25 random pairs of this sort, ended over 0.1 eV lower for 8 of 129 structures and as much higher for 1 (by at most 1.2 eV, or 11% of that one's binding against free atoms). It found 6 forms that the first hadn't, and missed 3. With a denser mesh (and a metal one layer thicker) or a wider sheet, the binding per atom of 12 clusters of four against free atoms moved by at most 0.09 eV (2%). Heaped less flat moved by at most 0.11 eV (10% of its mean size), but for one case whose new search missed the lowest heap, by 2.0 eV.", "doubts": ["Some of these results are doubtful; see the notes after them."], "energies_eV": {"heaped less flat, for the whole cluster (positive if flat is lower)": {"PBEsol": 0.89, "r²SCAN+rVV10": 1.26, "RPBE": 1.27}, "binding per atom, against lone adatoms": {"PBEsol": 0.54, "r²SCAN+rVV10": 0.5, "RPBE": 0.39}, "binding of the last atom, against a lone adatom": {"PBEsol": 1.03, "r²SCAN+rVV10": 1.02, "RPBE": 0.85}, "energy per atom over the bulk metal": {"PBEsol": 0.71, "r²SCAN+rVV10": 0.53, "RPBE": 0.23}, "binding per atom, against free atoms": {"PBEsol": 5.7, "r²SCAN+rVV10": 5.58, "RPBE": 4.6}}, "agreement_on_the_sign": {"heaped less flat, for the whole cluster (positive if flat is lower)": "all 3 methods agree", "binding per atom, against lone adatoms": "all 2 methods agree"}, "structures_in_PBEsol": {"surface_cell_ang": [[12.41, 0.0], [0.0, 12.41]], "flat": {"shape": "a line", "raised_atoms": 0, "distances_between_neighbours_ang": [2.58, 2.58], "each_atom's_nearest_in_the_slab_ang": ["N 2.62, Ta 2.66, Ta 2.70", "Ta 2.68, Ta 2.68, N 2.83, N 2.83", "N 2.62, Ta 2.65, Ta 2.70"], "heights_over_the_clean_slab's_highest_atom_but_H_ang": [1.86, 1.85, 1.86], "largest_move_of_a_slab_atom_but_H_ang": 0.32, "bader_charge_e": -1.67, "atoms'_Hirshfeld_moments_muB": [0.0, 0.0, 0.0], "moment_of_the_cell_muB": 0.0, "work_function_eV": 4.07, "binding_within_the_cluster_lifted_off_and_frozen_eV": 6.71, "binding_of_that_frozen_cluster_to_the_slab_eV": 10.39, "distance_to_its_periodic_image_ang": 7.3, "atoms_from_its_middle_ang": ["Pt -0.01 2.58 0.00", "Pt 0.00 0.00 0.00", "Pt 0.01 -2.58 0.00"], "nearest_slab_atoms_ang": ["N 0.03 1.51 -2.39", "N -0.03 -1.51 -2.39", "Ta 1.56 -3.05 -2.10", "Ta -1.56 3.04 -2.10", "Ta 1.59 -0.06 -2.16", "Ta -1.59 0.05 -2.16", "Ta 1.56 3.11 -2.13", "Ta -1.56 -3.11 -2.13", "N -0.01 4.72 -2.13", "N 0.00 -4.72 -2.13"]}, "heaped": {"shape": "planar", "raised_atoms": 1, "distances_between_neighbours_ang": [2.47, 2.47, 2.72], "each_atom's_nearest_in_the_slab_ang": ["Ta 4.25", "N 2.01", "N 2.01"], "heights_over_the_clean_slab's_highest_atom_but_H_ang": [3.58, 1.52, 1.52], "largest_move_of_a_slab_atom_but_H_ang": 0.47, "bader_charge_e": -1.08, "atoms'_Hirshfeld_moments_muB": [0.0, 0.0, 0.0], "moment_of_the_cell_muB": 0.0, "work_function_eV": 4.06, "binding_within_the_cluster_lifted_off_and_frozen_eV": 7.94, "binding_of_that_frozen_cluster_to_the_slab_eV": 8.28, "distance_to_its_periodic_image_ang": 9.7, "atoms_from_its_middle_ang": ["Pt 0.00 0.00 1.38", "Pt -0.15 -1.35 -0.69", "Pt 0.16 1.35 -0.69"], "nearest_slab_atoms_ang": ["N -0.08 1.65 -2.66", "N 0.09 -1.65 -2.66", "Ta -1.72 -0.04 -2.51", "Ta 1.72 0.04 -2.51", "Ta -1.66 -3.02 -2.50", "Ta 1.67 3.02 -2.50", "Ta -1.63 3.22 -2.58", "Ta 1.64 -3.22 -2.58"]}}, "lone_adatom": {"binding_against_the_free_atom_eV": {"PBEsol": 5.16, "r²SCAN+rVV10": 5.08, "RPBE": 4.21}, "in_PBEsol": {"each_atom's_nearest_in_the_slab_ang": ["Ta 2.57, Ta 2.57, N 2.79, N 2.80"], "heights_over_the_clean_slab's_highest_atom_but_H_ang": [1.87], "largest_move_of_a_slab_atom_but_H_ang": 0.31, "bader_charge_e": -0.76, "atoms'_Hirshfeld_moments_muB": [0.0], "moment_of_the_cell_muB": 0.0, "work_function_eV": 3.7}}, "free_atom's_unpaired_electrons": {"PBEsol": 2.0, "r²SCAN+rVV10": 2.0, "RPBE": 2.0}, "bulk_metal_cohesive_energy_eV": {"PBEsol": 6.41, "r²SCAN+rVV10": 6.11, "RPBE": 4.83}, "clean_slab_in_PBEsol": {"work_function_eV": 3.39}, "other_runs": "Those of the lone adatom, the clean slab and the other references are in this pair's record of two atoms, and each smaller cluster's in its own.", "notes_on_the_results": {"doubts": ["With 2 Pt a reacted structure lies lower in PBEsol, so the intact ones that the energies use are only metastable.", "The program questioned the state or energy of the lone adatom in r²SCAN+rVV10 (unconfirmed_state) and the free atom in PBEsol (fractionally_occupied_shell).", "The clean slab is magnetic in r²SCAN+rVV10, which may be an artefact, and the energies there include whatever of that magnetism the metal quenches."]}, "run_times": ["relaxations with a learned potential, and not DFT, 4 runs (99 atoms): 1 to 22 s each on one shared H100.", "search for a cluster's structures on the learned potential PET-MAD-S v1.6.0 (99 atoms): 789 s on 8 vCPUs (AMD EPYC).", "search for a cluster's structures on the learned potential PET-OMat-S v1.0.0 (99 atoms): 641 s on 8 vCPUs (AMD EPYC).", "PBEsol points of a first look at a cluster, in the DFT code, 9 runs (99 atoms): 170 to 259 s each on 8 vCPUs (AMD EPYC).", "PBEsol points of a first look at a cluster (first steps chosen on PET-MAD-S v1.6.0, corrected to them), in the DFT code, 7 runs (99 atoms): 192 to 253 s each on 8 vCPUs (AMD EPYC).", "PBEsol points of a first look at a cluster (first steps chosen on PET-OMat-S v1.0.0, corrected to them), in the DFT code, 4 runs (99 atoms): 186 to 244 s each on 8 vCPUs (AMD EPYC).", "PBEsol points that relax a cluster, in the DFT code, 2 runs (99 atoms): 275 to 307 s each on 8 vCPUs (AMD EPYC).", "PBEsol points that relax a cluster (first steps chosen on PET-OMat-S v1.0.0, corrected to them), in the DFT code (99 atoms): 576 s on 8 vCPUs (AMD EPYC).", "PBEsol points that relax a cluster (first steps chosen on PET-MAD-S v1.6.0, corrected to them), in the DFT code, 3 runs (99 atoms): 254 to 592 s each on 8 vCPUs (AMD EPYC).", "PBEsol points that relax a cluster, with the search for lower states (first steps chosen on PET-OMat-S v1.0.0, corrected to them), in the DFT code (99 atoms): 593 s on 32 vCPUs (AMD EPYC).", "PBEsol points that relax a cluster, with the search for lower states, in the DFT code (99 atoms): 660 s on 32 vCPUs (AMD EPYC).", "r²SCAN+rVV10 points that relax a cluster, with the search for lower states (first steps chosen on PET-OMat-S v1.0.0, corrected to them), in the DFT code (99 atoms): 6,039 s on 32 vCPUs (AMD EPYC).", "RPBE points that relax a cluster, with the search for lower states (first steps chosen on PET-OMat-S v1.0.0, corrected to them), in the DFT code (99 atoms): 2,321 s on 32 vCPUs (Intel Xeon).", "PBEsol single points of a cluster lifted off its slab, with the search for lower states, in the DFT code, 2 runs (3 atoms): 35 to 40 s each on 8 vCPUs (AMD EPYC).", "r²SCAN+rVV10 points that relax a cluster, with the search for lower states, in the DFT code (99 atoms): 5,506 s on 32 vCPUs (AMD EPYC).", "RPBE points that relax a cluster, with the search for lower states, in the DFT code (99 atoms): 2,276 s on 32 vCPUs (AMD EPYC)."]}